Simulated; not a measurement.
{"material": "I4mm BaSrTi₂O₆(100) [perovskite (110)] on Fddd Sc₂Te₃(001)", "family": "junctions of semiconductors and insulators", "design": {"substrate": "Sc2Te3", "film": "BaSrTi2O6", "fit": 1}, "method": "One abrupt interface between two stoichiometric slabs in vacuum, at 0 K, with the film strained to the substrate. Indices are on the axes of each space group's standard setting. Each crystal was relaxed beforehand in r²SCAN+rVV10 in VASP. The learned potential PET-MAD ranked its faces and endings, and with D3 chose the arrangement, and but for magnetic metals and some other magnets set the film's thinning and inner displacements and each slab's far face, which DFT holds as they are. r²SCAN+rVV10 in our DFT code (PAW, 480 eV, dipole correction) relaxed up to 6 Å on each side of the interface, and the same atoms of each slab alone, for up to three pairs of endings. The values are those of the pair with the highest work of separation less the cost of its two cuts, which is the potential's less what the bare slabs gain in DFT. Band edges are those of the unstrained bulk crystals in HSE06, plus any spin–orbit shift from r²SCAN in VASP, lined up by the atoms' potentials in each slab's middle, and followed to the interface along any field there.", "check_against_measurements": {"summary": "The valence offsets were compared with published measurements on 103 pairs, whatever face was measured, and the conduction offsets on 40, many of them derived from measured gaps. They were 0.91 and 0.93 eV off (root mean square). Half of the valence offsets were within 0.38 eV, but 19 missed by over 1 eV, and the worst by 3.9 eV. Sorted afterwards, those with a face that is said to be made neutral by a partly filled plane, or with a warning of a field, did no better than predicting no change, and those with a gap of over 6 eV were about 1.2 eV off. The work and the dipole are unchecked. About a fifth of the library was added after this comparison: most of its magnets, ordered alloys and semimetals, every crystal of over 24 atoms, and those with Pr, Nd or a noble gas.", "properties": {"valence offset": {"bar": "missed, with a mean error in a change of 0.92 eV, against a bar of 0.35 and 1.76 for predicting no change", "least_change_taken_as_resolved": "0.95 eV"}, "conduction offset": {"bar": "missed, with a mean error in a change of 0.70 eV, against a bar of 0.35 and 1.42 for predicting no change", "least_change_taken_as_resolved": "0.95 eV"}}}, "known_limit": "Our DFT code often warns that a k-mesh, which is shifted off Γ, lacks the crystal's symmetry. For 107 bulk crystals with that warning, the HSE06 gaps were within 0.1 eV of VASP's. Its effect on the slabs is untested.", "warnings": ["BaSrTi₂O₆ is a small ordered cell, which stands for a crystal whose mixed atoms are usually disordered. Its gap and band edges may differ from a random one's by a few tenths of an eV.", "Nothing tests how far the two crystals would react in time, or whether this interface could be grown. Other faces, endings or oxygen contents can give very different values."], "caution": "Some of these results are doubtful; see the notes after them.", "substrate": {"formula": "Sc2Te3", "space_group": "Fddd", "lattice_lengths_A": [8.261, 11.688, 24.725], "face": "(001)", "cells_in_the_ending": 1, "outer_planes_before_relaxing": "ScTe₂, Sc₂Te₂ at 2.1 Å", "on_the_relaxed_bare_face": "each element's outermost atom lies at a depth of 0.0 Å for Te and 0.5 Å for Sc", "hse06_gap_eV": 0.33, "r2scan_rvv10_gap_without_spin_orbit_coupling_eV": 0.25, "spin_orbit_coupling_included": true, "bare_ionisation_energy_eV": 4.74, "bare_electron_affinity_eV": 4.41}, "film": {"formula": "BaSrTi2O6", "space_group": "I4mm", "lattice_lengths_A": [5.577, 5.577, 7.928], "face": "(100)", "cells_in_the_ending": 1, "outer_planes_before_relaxing": "O₂, BaSrTi₂O₂ at 1.4 Å, O₄ at 2.8 Å (the cut goes through a plane of O₄, and leaves it partly filled, with O₂)", "on_the_relaxed_bare_face": "each element's outermost atom lies at a depth of 0.0 Å for O, 1.0 Å for Ba, 1.1 Å for Sr and 1.1 Å for Ti", "note": "The lattice lengths are the unstrained crystal's, and the bare levels the strained film's.", "hse06_gap_eV": 3.31, "r2scan_rvv10_gap_without_spin_orbit_coupling_eV": 2.23, "spin_orbit_coupling_included": true, "bare_ionisation_energy_eV": 6.91, "bare_electron_affinity_eV": 3.6}, "fit": "2 cells of BaSrTi₂O₆(100) on 2 of Sc₂Te₃(001), with [001] along [100], in 96.6 Å² and 220 atoms; the film is strained by +4.8% and +4.2% in the plane and −1.7% along its normal", "values": {"valence_offset_eV": -2.69, "conduction_offset_eV": 0.29, "work_of_separation_J_per_m2": 1.2, "shortest_distance_across_A": 1.89, "interface_dipole_eV": -0.52, "alignment": "straddling (type I), with the lower conduction edge in Sc₂Te₃ and the higher valence edge in Sc₂Te₃"}, "standard_errors": {}, "definitions": {"valence_offset_eV": "The film's valence edge less the substrate's.", "conduction_offset_eV": "The film's conduction edge less the substrate's.", "work_of_separation_J_per_m2": "The energy to part the interface into two relaxed slabs, with the film still strained.", "shortest_distance_across_A": "The shortest distance between an atom of the substrate and one of the film.", "interface_dipole_eV": "How far joining raises the film's levels against the substrate's, from where a common vacuum level puts them."}, "search": ["the learned potential PET-MAD, with D3's dispersion, relaxed 32 placings, and has a work of separation of 1.24 J/m² for this one", "Sc₂Te₃ ends, before relaxing and in one cell of its face, in ScTe₂, Sc₂Te₂ at 2.1 Å", "BaSrTi₂O₆ ends, before relaxing and in one cell of its face, in O₂, BaSrTi₂O₂ at 1.4 Å, O₄ at 2.8 Å (the cut goes through a plane of O₄, and leaves it partly filled, with O₂)", "BaSrTi₂O₆'s indices are on its ordered cell's axes, and its (100) is the (110) face of its parent perovskite"], "other_endings": [], "bonding": "shortest distance across 1.89 Å (O–Sc, the film's atom first); contacts within 1.17 times their covalent radii and 0.7 Å of both atoms' shortest: O–Sc 2.1 per nm² at 1.89 Å, Ti–Te 4.1 per nm² at 3.14–3.25 Å, Ba–Te 4.1 per nm² at 3.60–3.70 Å, Sr–Te 4.1 per nm² at 3.63–3.76 Å", "structure": {"cell_A": [[-4.768, 6.746, 0.0], [-9.545, -6.746, 0.0], [0.0, 0.0, 57.6]], "symbols": "Te Te Sc Sc Te Te Sc Sc Te Te Te Te Sc Sc Te Te Sc Sc Te Te Te Te Sc Sc Te Te Sc Sc Te Te Te Te Sc Sc Te Te Sc Sc Te Te Te Te Sc Sc Te Te Sc Sc Te Te Te Te Sc Sc Te Te Sc Sc Te Te Te Te Sc Sc Te Te Sc Sc Te Te Te Te Sc Sc Te Te Sc Sc Te Te O O Ba Sr Ti Ti O O O O O O Ba Sr Ti Ti O O O O O O Ba Sr Ti Ti O O O O O O Ba Sr Ti Ti O O O O O O Ba Sr Ti Ti O O O O O O Ba Sr Ti Ti O O O O O O Ba Sr Ti Ti O O O O O O Ba Sr Ti Ti O O O O O O Ba Sr Ti Ti O O O O O O Ba Sr Ti Ti O O O O O O Ba Sr Ti Ti O O O O O O Ba Sr Ti Ti O O O O O O Ba Sr Ti Ti O O O O O O Ba Sr Ti Ti O O O O", "substrate_atoms": 80, "positions_from_the_learned_potential_A": [[-9.68, -1.78, 7.27], [-4.63, 1.78, 7.27], [-11.93, -3.37, 7.82], [-3.58, 0.0, 9.31], [-1.13, 1.58, 9.52], [-13.18, -1.58, 9.52], [-5.96, 3.37, 9.31], [-11.93, -3.37, 11.51], [-4.76, 1.71, 11.44], [-9.55, -1.71, 11.44], [-13.12, -1.69, 13.52], [-1.19, 1.69, 13.52], [-5.96, 3.37, 13.54], [-2.38, 3.37, 15.56], [-9.56, -1.66, 15.57], [-4.75, 1.66, 15.57], [-4.77, 6.75, 15.58], [-5.96, 3.37, 17.6], [-1.19, 1.69, 17.63], [-13.12, -1.69, 17.63], [-4.77, 1.69, 19.7], [-9.54, -1.69, 19.7], [-7.16, 0.0, 19.73], [-8.35, -3.37, 21.74], [-3.56, 5.03, 21.75], [-10.75, -5.03, 21.75], [-10.73, -0.0, 21.76], [-0.0, -0.0, 23.78], [-9.54, -1.69, 23.81], [-4.77, 1.69, 23.81], [-1.2, 1.67, 25.86], [-13.11, -1.68, 25.86], [-10.74, 0.0, 25.87], [-0.01, -0.0, 27.95], [-4.85, 1.81, 27.81], [-9.47, -1.8, 27.82], [-11.93, -3.37, 27.92], [-3.67, 0.04, 29.67], [-3.59, 5.03, 29.97], [-1.21, 1.7, 29.95], [-2.52, -1.78, 7.27], [-11.78, 1.78, 7.27], [-4.77, -3.37, 7.82], [-10.74, 0.0, 9.31], [-8.29, 1.58, 9.52], [-6.03, -1.58, 9.52], [-8.35, -3.37, 9.31], [-4.77, -3.37, 11.51], [-7.15, -5.04, 11.44], [-7.16, 5.04, 11.44], [-5.96, -1.69, 13.52], [-8.35, 1.69, 13.52], [-8.35, -3.37, 13.54], [-4.77, -3.37, 15.56], [-2.4, -1.66, 15.57], [-11.91, 1.66, 15.57], [-7.16, -0.0, 15.58], [-8.35, -3.37, 17.6], [-8.35, 1.69, 17.63], [-5.96, -1.69, 17.63], [-7.16, -5.06, 19.7], [-7.15, 5.06, 19.7], [-0.0, -0.0, 19.73], [-5.96, 3.37, 21.74], [-5.95, -1.71, 21.75], [-8.37, 1.71, 21.75], [-3.58, -0.0, 21.76], [-7.16, 0.0, 23.78], [-2.39, -1.69, 23.81], [-11.93, 1.69, 23.81], [-8.37, 1.69, 25.86], [-5.95, -1.69, 25.86], [-3.58, -0.0, 25.86], [-7.17, 0.01, 27.9], [-7.2, -5.0, 27.9], [-7.12, 4.99, 27.89], [-4.78, -3.37, 27.96], [-10.75, -0.1, 29.7], [-5.99, -1.66, 29.97], [-8.35, 1.66, 29.96], [-3.81, -0.17, 50.33], [-8.64, 1.35, 50.16], [-1.46, -0.91, 49.34], [-3.77, 2.5, 49.04], [-7.59, 2.27, 49.09], [-4.89, -0.54, 49.03], [-8.28, 3.97, 49.04], [-5.99, 0.97, 49.09], [-8.32, 1.65, 47.54], [-5.8, 3.44, 47.81], [-3.74, -0.09, 47.64], [-6.2, -1.77, 48.14], [-6.1, 0.9, 46.31], [-3.81, -2.58, 46.46], [-2.59, 0.85, 46.35], [-5.03, 4.29, 46.41], [-3.54, 2.4, 46.35], [-1.21, -0.84, 46.43], [-3.57, 0.0, 45.02], [-5.94, -1.68, 45.0], [-8.34, 1.69, 44.98], [-5.93, 3.38, 45.0], [-1.32, -0.82, 43.63], [-3.76, 2.57, 43.63], [-7.39, 2.56, 43.63], [-5.0, -0.81, 43.63], [-8.33, 4.16, 43.63], [-5.94, 0.78, 43.63], [-8.34, 1.69, 42.28], [-5.94, 3.38, 42.26], [-3.57, 0.0, 42.24], [-5.94, -1.68, 42.26], [-6.09, 0.86, 40.89], [-3.77, -2.48, 40.89], [-2.62, 0.87, 40.89], [-5.0, 4.25, 40.89], [-3.56, 2.47, 40.89], [-5.93, 5.84, 40.89], [-3.57, 0.0, 39.54], [-5.94, -1.68, 39.51], [-8.34, 1.69, 39.5], [-5.93, 3.38, 39.52], [-1.32, -0.82, 38.15], [-3.76, 2.57, 38.15], [-7.39, 2.56, 38.15], [-5.0, -0.81, 38.15], [-8.33, 4.16, 38.14], [-5.94, 0.78, 38.15], [-8.35, 1.71, 36.75], [-5.9, 3.38, 36.84], [-3.6, -0.06, 36.8], [-5.97, -1.71, 36.74], [-6.13, 0.86, 35.46], [-3.74, -2.43, 35.4], [-2.56, 0.96, 35.41], [-4.98, 4.25, 35.43], [-3.61, 2.45, 35.45], [-5.96, 5.78, 35.38], [-3.8, -0.12, 34.17], [-6.13, -1.78, 33.83], [-8.6, 1.39, 33.94], [-6.07, 3.27, 34.21], [-1.29, -0.84, 32.55], [-3.56, 2.64, 32.65], [-7.05, 2.71, 32.66], [-4.91, -0.63, 32.81], [-8.33, 4.05, 32.78], [-6.1, 0.73, 32.73], [-5.85, 3.33, 31.6], [-3.64, 0.11, 31.55], [-8.58, -3.54, 50.33], [-3.87, 4.73, 50.16], [-6.24, -4.28, 49.34], [-8.54, -0.87, 49.04], [-12.37, -1.11, 49.09], [-9.66, -3.92, 49.03], [-13.05, 0.6, 49.04], [-10.76, -2.4, 49.09], [-13.09, -1.73, 47.54], [-10.57, 0.07, 47.81], [-8.51, -3.46, 47.64], [-1.43, 1.6, 48.14], [-10.87, -2.48, 46.31], [-8.58, -5.95, 46.46], [-7.36, -2.52, 46.35], [-9.8, 0.92, 46.41], [-8.31, -0.97, 46.35], [-5.98, -4.22, 46.43], [-8.35, -3.37, 45.02], [-10.71, -5.05, 45.0], [-13.11, -1.69, 44.98], [-10.71, 0.01, 45.0], [-6.1, -4.2, 43.63], [-8.54, -0.8, 43.63], [-12.16, -0.81, 43.63], [-9.77, -4.19, 43.63], [-13.11, 0.78, 43.63], [-10.71, -2.59, 43.63], [-13.12, -1.69, 42.28], [-10.71, 0.0, 42.26], [-8.34, -3.37, 42.24], [-10.71, -5.05, 42.26], [-10.87, -2.51, 40.89], [-8.54, -5.86, 40.89], [-7.39, -2.5, 40.89], [-9.77, 0.87, 40.89], [-8.34, -0.9, 40.89], [-10.71, 2.47, 40.89], [-8.35, -3.37, 39.54], [-10.71, -5.05, 39.51], [-13.11, -1.69, 39.5], [-10.71, 0.01, 39.52], [-6.1, -4.2, 38.15], [-8.54, -0.8, 38.15], [-12.16, -0.81, 38.15], [-9.77, -4.19, 38.15], [-13.11, 0.78, 38.14], [-10.71, -2.59, 38.15], [-13.12, -1.66, 36.74], [-10.67, -0.01, 36.83], [-8.35, -3.41, 36.8], [-1.2, 1.67, 36.75], [-10.86, -2.5, 35.42], [-8.57, -5.83, 35.44], [-7.36, -2.51, 35.44], [-9.71, 0.97, 35.4], [-8.36, -1.0, 35.42], [-10.71, 2.5, 35.38], [-8.45, -3.52, 34.18], [-1.48, 1.48, 33.97], [-3.71, 4.91, 33.81], [-11.02, -0.05, 34.21], [-5.98, -4.15, 32.54], [-8.41, -0.82, 32.67], [-12.05, -0.66, 32.85], [-9.46, -3.97, 32.62], [-13.2, 0.75, 32.75], [-10.79, -2.71, 32.74], [-10.68, -0.08, 31.59], [-8.34, -3.23, 31.56]], "relaxed_positions_A": [[-9.68, -1.78, 7.27], [-4.63, 1.78, 7.27], [-11.93, -3.37, 7.82], [-3.58, 0.0, 9.31], [-1.13, 1.58, 9.52], [-13.18, -1.58, 9.52], [-5.96, 3.37, 9.31], [-11.93, -3.37, 11.51], [-4.76, 1.71, 11.44], [-9.55, -1.71, 11.44], [-13.12, -1.69, 13.52], [-1.19, 1.69, 13.52], [-5.96, 3.37, 13.54], [-2.38, 3.37, 15.56], [-9.56, -1.66, 15.57], [-4.75, 1.66, 15.57], [-4.77, 6.75, 15.58], [-5.96, 3.37, 17.6], [-1.19, 1.69, 17.63], [-13.12, -1.69, 17.63], [-4.77, 1.69, 19.7], [-9.54, -1.69, 19.7], [-7.16, 0.0, 19.73], [-8.35, -3.37, 21.74], [-3.56, 5.03, 21.75], [-10.75, -5.03, 21.75], [-10.73, 0.0, 21.76], [0.0, 0.0, 23.78], [-9.54, -1.69, 23.81], [-4.77, 1.69, 23.81], [-1.2, 1.67, 25.87], [-13.11, -1.67, 25.87], [-10.73, 0.0, 25.87], [0.0, -0.0, 27.94], [-4.85, 1.82, 27.81], [-9.47, -1.81, 27.82], [-11.93, -3.37, 27.92], [-3.66, 0.06, 29.69], [-3.57, 5.04, 29.96], [-1.19, 1.71, 29.96], [-2.52, -1.78, 7.27], [-11.78, 1.78, 7.27], [-4.77, -3.37, 7.82], [-10.74, 0.0, 9.31], [-8.29, 1.58, 9.52], [-6.03, -1.58, 9.52], [-8.35, -3.37, 9.31], [-4.77, -3.37, 11.51], [-7.15, -5.04, 11.44], [-7.16, 5.04, 11.44], [-5.96, -1.69, 13.52], [-8.35, 1.69, 13.52], [-8.35, -3.37, 13.54], [-4.77, -3.37, 15.56], [-2.4, -1.66, 15.57], [-11.91, 1.66, 15.57], [-7.16, 0.0, 15.58], [-8.35, -3.37, 17.6], [-8.35, 1.69, 17.63], [-5.96, -1.69, 17.63], [-7.16, -5.06, 19.7], [-7.15, 5.06, 19.7], [0.0, 0.0, 19.73], [-5.96, 3.37, 21.74], [-5.95, -1.71, 21.75], [-8.37, 1.71, 21.75], [-3.58, 0.0, 21.76], [-7.16, 0.0, 23.78], [-2.39, -1.69, 23.81], [-11.93, 1.69, 23.81], [-8.37, 1.69, 25.86], [-5.95, -1.69, 25.87], [-3.58, -0.0, 25.87], [-7.16, 0.0, 27.91], [-7.19, -4.99, 27.91], [-7.12, 4.99, 27.9], [-4.77, -3.38, 27.96], [-10.72, -0.1, 29.72], [-5.97, -1.66, 29.96], [-8.34, 1.66, 29.97], [-3.81, -0.16, 50.33], [-8.63, 1.36, 50.16], [-1.46, -0.9, 49.33], [-3.76, 2.5, 49.03], [-7.59, 2.27, 49.08], [-4.88, -0.54, 49.02], [-8.27, 3.97, 49.04], [-5.98, 0.98, 49.08], [-8.31, 1.65, 47.54], [-5.8, 3.44, 47.81], [-3.73, -0.09, 47.63], [-6.19, -1.77, 48.13], [-6.1, 0.9, 46.31], [-3.8, -2.58, 46.46], [-2.59, 0.85, 46.35], [-5.02, 4.29, 46.4], [-3.53, 2.4, 46.34], [-1.2, -0.84, 46.43], [-3.57, 0.0, 45.01], [-5.93, -1.68, 44.99], [-8.34, 1.69, 44.98], [-5.93, 3.38, 45.0], [-1.32, -0.82, 43.63], [-3.76, 2.58, 43.63], [-7.39, 2.56, 43.63], [-4.99, -0.81, 43.63], [-8.33, 4.16, 43.62], [-5.93, 0.79, 43.63], [-8.34, 1.69, 42.27], [-5.93, 3.38, 42.25], [-3.57, 0.0, 42.24], [-5.93, -1.68, 42.25], [-6.09, 0.87, 40.89], [-3.76, -2.48, 40.89], [-2.62, 0.88, 40.89], [-4.99, 4.25, 40.89], [-3.56, 2.47, 40.88], [-5.93, 5.85, 40.89], [-3.57, 0.0, 39.53], [-5.93, -1.68, 39.51], [-8.34, 1.69, 39.5], [-5.93, 3.38, 39.51], [-1.32, -0.82, 38.15], [-3.76, 2.58, 38.15], [-7.39, 2.56, 38.15], [-4.99, -0.81, 38.15], [-8.33, 4.16, 38.14], [-5.93, 0.79, 38.14], [-8.35, 1.71, 36.75], [-5.9, 3.37, 36.85], [-3.59, -0.04, 36.81], [-5.96, -1.7, 36.74], [-6.12, 0.85, 35.46], [-3.74, -2.44, 35.4], [-2.56, 0.95, 35.4], [-4.98, 4.25, 35.44], [-3.6, 2.46, 35.44], [-5.97, 5.78, 35.38], [-3.81, -0.12, 34.18], [-6.13, -1.8, 33.84], [-8.61, 1.4, 33.94], [-6.09, 3.26, 34.22], [-1.29, -0.85, 32.56], [-3.58, 2.63, 32.67], [-7.07, 2.71, 32.68], [-4.91, -0.65, 32.82], [-8.33, 4.07, 32.79], [-6.1, 0.71, 32.75], [-5.85, 3.32, 31.63], [-3.65, 0.13, 31.57], [-8.58, -3.54, 50.33], [-3.86, 4.73, 50.16], [-6.23, -4.28, 49.33], [-8.54, -0.87, 49.03], [-12.36, -1.1, 49.08], [-9.65, -3.91, 49.02], [-13.04, 0.6, 49.04], [-10.75, -2.4, 49.08], [-13.09, -1.72, 47.54], [-10.57, 0.07, 47.81], [-8.5, -3.46, 47.63], [-1.42, 1.6, 48.13], [-10.87, -2.48, 46.31], [-8.57, -5.95, 46.46], [-7.36, -2.52, 46.35], [-9.8, 0.92, 46.4], [-8.3, -0.97, 46.34], [-5.97, -4.21, 46.43], [-8.34, -3.37, 45.01], [-10.7, -5.05, 44.99], [-13.11, -1.68, 44.98], [-10.7, 0.01, 45.0], [-6.09, -4.19, 43.63], [-8.53, -0.8, 43.63], [-12.16, -0.81, 43.63], [-9.77, -4.18, 43.63], [-13.1, 0.78, 43.62], [-10.7, -2.59, 43.63], [-13.11, -1.68, 42.27], [-10.7, 0.01, 42.25], [-8.34, -3.37, 42.24], [-10.7, -5.05, 42.25], [-10.86, -2.51, 40.89], [-8.53, -5.86, 40.89], [-7.39, -2.5, 40.89], [-9.76, 0.87, 40.89], [-8.33, -0.9, 40.88], [-10.7, 2.47, 40.89], [-8.34, -3.37, 39.53], [-10.7, -5.05, 39.51], [-13.11, -1.68, 39.5], [-10.7, 0.01, 39.51], [-6.09, -4.19, 38.15], [-8.53, -0.8, 38.15], [-12.16, -0.81, 38.15], [-9.77, -4.18, 38.15], [-13.1, 0.78, 38.14], [-10.7, -2.59, 38.14], [-13.13, -1.66, 36.74], [-10.68, -0.01, 36.84], [-8.34, -3.39, 36.81], [-1.18, 1.68, 36.75], [-10.86, -2.51, 35.42], [-8.55, -5.84, 35.43], [-7.36, -2.51, 35.44], [-9.72, 0.97, 35.4], [-8.37, -1.0, 35.41], [-10.72, 2.5, 35.39], [-8.47, -3.54, 34.2], [-1.48, 1.47, 33.97], [-3.72, 4.91, 33.82], [-11.02, -0.05, 34.22], [-6.01, -4.16, 32.55], [-8.41, -0.82, 32.69], [-12.05, -0.67, 32.85], [-9.49, -3.97, 32.63], [-13.19, 0.74, 32.75], [-10.81, -2.69, 32.76], [-10.67, -0.09, 31.6], [-8.36, -3.19, 31.6]], "largest_force_eV_per_A": 0.056}, "notes_on_the_results": {"warnings": ["r²SCAN all but closes Sc₂Te₃'s gap, so its edges are less sure.", "The slab of BaSrTi₂O₆ carries a field, by which its levels are put 0.16 eV higher at the interface than in its middle. The values are less sure for that.", "In the slab of BaSrTi₂O₆, the elements' potentials have shifted from the bulk's by amounts that differ by 0.60 eV, and their mean places its edges.", "BaSrTi₂O₆'s bare levels, and so the dipole, are those of its partly filled plane, and may be far from a real surface's. So may the line-up, where the crystals hardly bond.", "The joined cell has rearranged, moving an atom of O in BaSrTi₂O₆ by 3.0 Å, and another search could end elsewhere."]}, "run_times": ["structure search with the learned potential PET-MAD and D3 (220 atoms): 601 s on 16 vCPUs (AMD EPYC).", "r²SCAN+rVV10 potentials and edges of a bulk crystal in our DFT code, 2 runs (10 to 20 atoms): 10 to 26 s each on 16 vCPUs (AMD EPYC, Intel Xeon).", "HSE06 band edges of a bulk crystal in our DFT code (20 atoms): 36 s on 60 vCPUs (AMD EPYC).", "HSE06 band edges of a bulk crystal in our DFT code (10 atoms): 11 s on 16 vCPUs (AMD EPYC).", "r²SCAN+rVV10 relaxation of a slab in our DFT code, 3 runs (80 to 220 atoms): 76 to 1,049 s each on 16 vCPUs (AMD EPYC, Intel Xeon).", "r²SCAN+rVV10 single point of a slab in our DFT code, 3 runs (80 to 220 atoms): 58 to 814 s each on 16 vCPUs (AMD EPYC, Intel Xeon)."]}